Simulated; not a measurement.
{"series": "Adsorption of compounds of Al on hydroxylated anatase TiO₂(001), with 4.7 terminal OH per nm², beyond DFT", "what_changes": "the ligands", "about": "These values are gathered from the members' own records, and the series may have further members that aren't given here. A pair of members is compared in the methods that have both. The methods disagree on it if two put it in opposite orders, each by more than any stated margin, and it's otherwise too close to tell if one is within that margin. Signs are counted likewise. A percentage is null where the mean size is within the margin. Agreement between methods doesn't show that they're right.", "quantities": [{"quantity": "adsorption energy, in eV", "methods_and_checks": ["Plane-wave PAW DFT, with one adsorbate in a periodic slab's cell. A learned potential proposed the poses, r²SCAN+rVV10 relaxed the best, and the other functionals took its lowest structure, which they relaxed again on metals and left as it was elsewhere, so another form may be lower in them. Each value is for the lowest structure found in which the adsorbate stays whole, counted from the clean slab and the free adsorbate, and is negative for binding. A member that reacted in every start, or in effect in its lowest structure, is missing. Reactions weren't searched for and no barrier was calculated, so a member with no remark on a lower product may be only metastable too. Members can also differ in their cell, as each one's coverage shows, and unlike surfaces in their slab's thickness and in how fully they're ended. The methods beyond DFT are single points on r²SCAN+rVV10's structures. The RPA takes the whole slab and PBEsol's orbitals, and rSE adds renormalised single excitations. A CCSD(T)-corrected value is RPA+rSE's on the slab, or failing that r²SCAN+rVV10's, plus CCSD(T)'s difference from it on a capped cluster."], "members": [{"member": "AlCl3", "note": "0.8 per nm²; Al bonded to the surface's O at 1.81 Å, hydrogen-bonded; counted from the monomer, though its vapour can be largely dimers; in r²SCAN+rVV10 its class is unchecked against measurements; in RPA+rSE its class is unchecked against measurements", "RPA+rSE": -2.13, "RPA": -2.06, "r²SCAN+rVV10": -2.22, "rev-vdW-DF2": -2.0, "RPBE-D3": -1.97, "HSE06-D3": -2.39, "ωB97M-V": -2.2}, {"member": "AlMe2Cl", "note": "0.8 per nm²; Al bonded to the surface's O at 1.88 Å, hydrogen-bonded; counted from the monomer, though its vapour can be largely dimers; the search also met a lower product of a reaction, at -2.24 eV in r²SCAN+rVV10; that product may have a partly filled band, so its energy may depend more than usual on the coverage; in r²SCAN+rVV10 its class is unchecked against measurements; its own record has a doubt; in RPA+rSE its class is unchecked against measurements", "RPA+rSE": -1.63, "RPA": -1.5, "r²SCAN+rVV10": -1.67, "rev-vdW-DF2": -1.46, "RPBE-D3": -1.45, "HSE06-D3": -1.79, "ωB97M-V": -1.64}, {"member": "AlMe3", "note": "0.8 per nm²; Al bonded to the surface's O at 1.93 Å; counted from the monomer, though its vapour can be largely dimers; the search also met a lower product of a reaction, at -2.45 eV in r²SCAN+rVV10; that product may have a partly filled band, so its energy may depend more than usual on the coverage; in r²SCAN+rVV10 its class is unchecked against measurements; its own record has a doubt; in RPA+rSE its class is unchecked against measurements", "RPA+rSE": -1.36, "RPA": -1.18, "r²SCAN+rVV10": -1.37, "rev-vdW-DF2": -1.16, "RPBE-D3": -1.17, "HSE06-D3": -1.46, "ωB97M-V": -1.34}], "agreement": {"margin": 0.05, "all methods": {"on_each_member's_sign": {"agree": 3, "disagree": 0}, "on_each_pair's_order": {"agree": 3, "disagree": 0}}, "RPA against RPA+rSE": {"on_each_member's_sign": {"agree": 3, "disagree": 0}, "on_each_pair's_order": {"agree": 3, "disagree": 0}, "mean_difference": 0.127, "mean_absolute_difference_as_percent_of_the_mean_size": 7.4, "mean_absolute_difference_in_changes_between_members_as_percent_of_their_mean_size": 14.3}, "r²SCAN+rVV10 against RPA+rSE": {"on_each_member's_sign": {"agree": 3, "disagree": 0}, "on_each_pair's_order": {"agree": 3, "disagree": 0}, "mean_difference": -0.0467, "mean_absolute_difference_as_percent_of_the_mean_size": 2.7, "mean_absolute_difference_in_changes_between_members_as_percent_of_their_mean_size": 10.4}, "rev-vdW-DF2 against RPA+rSE": {"on_each_member's_sign": {"agree": 3, "disagree": 0}, "on_each_pair's_order": {"agree": 3, "disagree": 0}, "mean_difference": 0.167, "mean_absolute_difference_as_percent_of_the_mean_size": 9.8, "mean_absolute_difference_in_changes_between_members_as_percent_of_their_mean_size": 9.1}, "RPBE-D3 against RPA+rSE": {"on_each_member's_sign": {"agree": 3, "disagree": 0}, "on_each_pair's_order": {"agree": 3, "disagree": 0}, "mean_difference": 0.177, "mean_absolute_difference_as_percent_of_the_mean_size": 10.4, "mean_absolute_difference_in_changes_between_members_as_percent_of_their_mean_size": 3.9}, "HSE06-D3 against RPA+rSE": {"on_each_member's_sign": {"agree": 3, "disagree": 0}, "on_each_pair's_order": {"agree": 3, "disagree": 0}, "mean_difference": -0.173, "mean_absolute_difference_as_percent_of_the_mean_size": 10.2, "mean_absolute_difference_in_changes_between_members_as_percent_of_their_mean_size": 20.8}, "ωB97M-V against RPA+rSE": {"on_each_member's_sign": {"agree": 3, "disagree": 0}, "on_each_pair's_order": {"agree": 3, "disagree": 0}, "mean_difference": -0.02, "mean_absolute_difference_as_percent_of_the_mean_size": 2.0, "mean_absolute_difference_in_changes_between_members_as_percent_of_their_mean_size": 11.7}}}]}